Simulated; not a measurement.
{"conductor": "RhAl (CsCl type)", "fault": "antiphase boundary on (1 2 1), with the vector 1/2[1 -1 1]", "method": "Plane-wave PAW DFT, in r²SCAN, in a periodic cell.", "no_result": "This fault isn't stable in r²SCAN: as the cell relaxed, its two sides slid by 2.6 Å, into the perfect crystal.", "run_times": ["r²SCAN relaxation of the bulk, in the DFT code (2 atoms): 7 s on 16 vCPUs (AMD EPYC).", "r²SCAN relaxation of the faulted cell, in the DFT code (60 atoms): 144 s on 16 vCPUs (AMD EPYC).", "r²SCAN single points of the grains' perfect crystals, in the DFT code (2 atoms): 19 s on 16 vCPUs (Intel Xeon)."]}